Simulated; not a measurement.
{"series": "Defects on a site of Zr in zircon-type ZrSiO4, at the charge 0", "what_changes": "the guest", "about": "These values are gathered from the members' own records, and the series may have further members that aren't given here. A pair of members is compared in the methods that have both. The methods disagree on it if two put it in opposite orders, each by more than any stated margin, and it's otherwise too close to tell if one is within that margin. Signs are counted likewise. A percentage is null where the mean size is within the margin. Agreement between methods doesn't show that they're right.", "quantities": [{"quantity": "the relaxation volume, in Å³", "methods_and_checks": ["Plane-wave PAW DFT, from supercells' stresses, with each method on its own lattice. Against measurements, and as a share of their mean size, HSE06 missed the volumes of 12 dopants in Si, Ge, GaAs and diamond by 20% on average, the pressure shifts of 16 levels in Si, Ge, GaAs and InP by 19%, and the traceless dipoles of 6 defects in Si and diamond by 26%, with every clear sign right. Most of those levels' shifts are largely the band's own. No other host was checked, and so no oxide or nitride."], "members": [{"member": "La on a site of Zr", "HSE06": 18.3, "DD-r²SCAN": 18.2, "HSEsol": 17.5}, {"member": "Y on a site of Zr", "HSE06": 9.5, "DD-r²SCAN": 9.4, "HSEsol": 8.9}], "agreement": {"margin": 0.7, "all methods": {"on_each_member's_sign": {"agree": 2, "disagree": 0}, "on_each_pair's_order": {"agree": 1, "disagree": 0}}, "DD-r²SCAN against HSE06": {"on_each_member's_sign": {"agree": 2, "disagree": 0}, "on_each_pair's_order": {"agree": 1, "disagree": 0}, "mean_difference": -0.1, "mean_absolute_difference_as_percent_of_the_mean_size": 0.7, "mean_absolute_difference_in_changes_between_members_as_percent_of_their_mean_size": 0.0}, "HSEsol against HSE06": {"on_each_member's_sign": {"agree": 2, "disagree": 0}, "on_each_pair's_order": {"agree": 1, "disagree": 0}, "mean_difference": -0.7, "mean_absolute_difference_as_percent_of_the_mean_size": 5.0, "mean_absolute_difference_in_changes_between_members_as_percent_of_their_mean_size": 2.3}}}]}